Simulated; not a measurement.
{"property": "how strain changes a point defect's energies", "host": "zinc-blende GaP", "formula": "GaP", "defect": "a vacancy of P", "symbol": "v_P", "method": "Plane-wave PAW DFT, in a supercell of 256 sites with one k-point away from Γ, Gaussian smearing of 0.01 eV and no symmetry, at 0 K and without vibrations, dispersion or spin–orbit coupling. Each charge starts from its own lowest site, structure and spin, which a search of many sites, rebonded shapes and random moves had found in r²SCAN and HSE06, without strain and with an older build. Other low shapes or spins were tried again here, and any that came lower was taken. HSE06 relaxed the atoms to 0.005 eV/Å without strain, and to 0.01 at each strain of the series. DD-r²SCAN and r²SCAN each moved the atoms again, without strain. Each method has its own lattice and elastic constants, and its cutoff's middle is 390 eV in HSE06, 450 eV in DD-r²SCAN and 450 eV in r²SCAN. DD-r²SCAN is a dielectric-dependent global hybrid on r²SCAN, whose 10.7% of exact exchange is the inverse of r²SCAN's optical permittivity. G₀W₀ gives only the slope of the host's gap, on r²SCAN's orbitals and lattice and among 6×6×6 k-points. Each relaxed cell was searched for lower electronic states. A strained one starts from the unstrained structure and magnetic order, so another form may come lower under strain. Dipoles come from the stress less the perfect supercell's, averaged over the defect's own symmetry. Charged formation energies have Kumagai and Oba's correction, with r²SCAN's static permittivity and its slope in the strain. Their dipoles take the band edge's own slope, in place of the program's estimated offset.", "known_error": "Against measurements, and as a share of their mean size, HSE06 missed the volumes of 12 dopants in Si, Ge, GaAs and diamond by 20% on average, the pressure shifts of 16 levels in Si, Ge, GaAs and InP by 19%, and the traceless dipoles of 6 defects in Si and diamond by 26%, with every clear sign right. Most of those levels' shifts are largely the band's own. No other host was checked, and so no oxide or nitride.", "definitions": "Strain and stress are positive in tension. The conventional cell's a lies along x and its b in the plane of x and y, and tensors are listed as xx, yy, zz, yz, xz and xy. The elastic dipole is minus the formation energy's slope in the strain, with the atoms' chemical potentials fixed. The relaxation volume is that energy's slope in the pressure, where 1 Å³ is 6.24 meV/GPa. It's the crystal's change of volume at a fixed number of sites. An atom's listed neighbours are only its nearest, and may leave out bonds that are over about a tenth longer. So these volumes and the series leave out the new site that a vacancy's atom may take elsewhere, which its formation volume and enthalpy would include. A charged defect's values depend on where its electrons go, and have the Fermi level tied to the valence band's top unless they name the conduction band. Where a strain splits either edge, dipoles and slopes take its mean, while the series takes the highest valence state and the lowest conduction one. Under biaxial strain the crystal is a film on the named plane with a free face, and under uniaxial stress a bar along the named direction with free sides, both by linear elasticity. Slopes are for the printed orientation under each equivalent plane or direction. The series takes at each sign the one that lowers the energy most, as if the defect could turn. Each charge is oriented and turned by itself, so the difference of two charges' printed slopes needn't be a level's.", "notes": ["By the search it can also take the charge -3, at which it wasn't strained."], "host_crystal": {"space_group": "F-43m", "a_b_c_Å": {"HSE06": [5.465, 5.465, 5.465], "DD-r²SCAN": [5.444, 5.444, 5.444], "r²SCAN": [5.452, 5.452, 5.452]}, "volume_per_atom_Å3": {"HSE06": 20.4, "DD-r²SCAN": 20.17, "r²SCAN": 20.26}, "bulk_modulus_GPa": {"HSE06": 88, "DD-r²SCAN": 91, "r²SCAN": 88}, "elastic_constants_in_HSE06_GPa": {"C11": 142, "C12": 61, "C44": 72}, "band_gap_eV": {"HSE06": 2.27, "DD-r²SCAN": 2.35, "r²SCAN": 1.85}, "gap_under_pressure_meV_per_GPa": {"HSE06": -20.1, "DD-r²SCAN": -17.8, "r²SCAN": -19.1, "G₀W₀": -13.3}, "dipole_to_add_per_unit_charge_for_the_conduction_band_in_HSE06_eV": [-1.8, -1.8, -1.8, 0.0, 0.0, 0.0]}, "states": [{"charge": 3, "net_spin_μB": 0, "structure_in_HSE06": {"point_group_within_0.04_Å": "-43m", "in_words": "A site of P, which in the perfect crystal has 4 neighbours at a mean 2.37 Å, is empty, with 4 Ga at 2.91 Å from its middle. The host's other largest moves are Ga by 0.54 Å, Ga by 0.54 Å, Ga by 0.54 Å and Ga by 0.54 Å.", "nearest_atoms_Å": ["Ga -1.68 1.68 -1.68", "Ga 1.68 -1.68 -1.68", "Ga 1.68 1.68 1.68", "Ga -1.68 -1.68 1.68"]}, "elastic_dipole_eV": {"HSE06": [12.2, 12.2, 12.2, 0.0, 0.0, 0.0], "DD-r²SCAN": [11.9, 11.9, 11.9, 0.0, 0.0, 0.0], "r²SCAN": [11.8, 11.8, 11.8, 0.0, 0.0, 0.0]}, "relaxation_volume_Å3": {"HSE06": 22.2, "DD-r²SCAN": 21.0, "r²SCAN": 21.5}, "relaxation_volume_with_the_Fermi_level_at_the_conduction_band_Å3": {"HSE06": 12.6, "DD-r²SCAN": 12.4, "r²SCAN": 12.3}, "slopes_of_the_formation_energy": {"meV_per_%_of_biaxial_strain": {"(0 0 1), (0 1 0), (1 0 0)": {"HSE06": -139, "DD-r²SCAN": -136, "r²SCAN": -135}}, "meV_per_%_of_strain_under_uniaxial_stress": {"[1 1 0], [1 -1 0], [1 0 -1], [0 1 1], [0 1 -1], [1 0 1]": {"HSE06": -68, "DD-r²SCAN": -67, "r²SCAN": -66}}}}, {"charge": 1, "net_spin_μB": 0, "structure_in_HSE06": {"point_group_within_0.04_Å": "mm2", "in_words": "A site of P, which in the perfect crystal has 4 neighbours at a mean 2.37 Å, is empty, with 2 Ga at 2.09 Å and 2 Ga at 2.63 Å from its middle. The host's other largest moves are Ga by 0.30 Å.", "nearest_atoms_Å": ["Ga 1.30 1.16 1.16", "Ga 1.30 -1.16 -1.16", "Ga -1.50 1.53 -1.53", "Ga -1.50 -1.53 1.53"]}, "elastic_dipole_eV": {"HSE06": [-1.9, -3.9, -3.9, -3.7, 0.0, 0.0], "DD-r²SCAN": [-2.4, -4.1, -4.1, -3.4, 0.0, 0.0], "r²SCAN": [-3.6, -3.6, -3.6, 0.0, 0.0, 0.0]}, "relaxation_volume_Å3": {"HSE06": -6.0, "DD-r²SCAN": -6.3, "r²SCAN": -6.5}, "relaxation_volume_with_the_Fermi_level_at_the_conduction_band_Å3": {"HSE06": -9.2, "DD-r²SCAN": -9.1, "r²SCAN": -9.6}, "slopes_of_the_formation_energy": {"meV_per_%_of_biaxial_strain": {"(0 0 1), (0 1 0)": {"HSE06": 25, "DD-r²SCAN": 30, "r²SCAN": 41}, "(1 0 0)": {"HSE06": 62, "DD-r²SCAN": 62, "r²SCAN": 41}}, "meV_per_%_of_strain_under_uniaxial_stress": {"[1 1 0], [1 -1 0], [1 0 -1], [1 0 1]": {"HSE06": 12, "DD-r²SCAN": 15, "r²SCAN": 20}, "[0 1 1]": {"HSE06": 68, "DD-r²SCAN": 65, "r²SCAN": 20}, "[0 1 -1]": {"HSE06": -8, "DD-r²SCAN": -5, "r²SCAN": 20}}}}, {"charge": -1, "net_spin_μB": 0, "structure_in_HSE06": {"point_group_within_0.04_Å": "-42m", "in_words": "A site of P, which in the perfect crystal has 4 neighbours at a mean 2.37 Å, is empty, with 4 Ga at 2.03 Å from its middle. The host's other largest moves are Ga by 0.55 Å, Ga by 0.55 Å, Ga by 0.55 Å and Ga by 0.55 Å.", "nearest_atoms_Å": ["Ga 1.48 0.98 0.99", "Ga 1.48 -0.99 -0.99", "Ga -1.48 0.98 -0.98", "Ga -1.48 -0.99 0.99"]}, "elastic_dipole_eV": {"HSE06": [-0.8, -16.5, -16.5, 0.0, 0.0, 0.0], "DD-r²SCAN": [-0.5, -16.8, -16.8, 0.0, 0.0, 0.0], "r²SCAN": [-0.7, -16.3, -16.3, 0.0, 0.0, 0.0]}, "relaxation_volume_Å3": {"HSE06": -20.6, "DD-r²SCAN": -20.1, "r²SCAN": -20.3}, "relaxation_volume_with_the_Fermi_level_at_the_conduction_band_Å3": {"HSE06": -17.4, "DD-r²SCAN": -17.3, "r²SCAN": -17.2}, "slopes_of_the_formation_energy": {"meV_per_%_of_biaxial_strain": {"(0 0 1), (0 1 0)": {"HSE06": 31, "DD-r²SCAN": 30, "r²SCAN": 31}, "(1 0 0)": {"HSE06": 324, "DD-r²SCAN": 332, "r²SCAN": 320}}, "meV_per_%_of_strain_under_uniaxial_stress": {"[1 1 0], [1 -1 0], [1 0 -1], [1 0 1]": {"HSE06": 15, "DD-r²SCAN": 14, "r²SCAN": 15}, "[0 1 1], [0 1 -1]": {"HSE06": 158, "DD-r²SCAN": 163, "r²SCAN": 157}}}}], "levels": [{"transition": "(+3/+1)", "notes": ["In r²SCAN it lies outside the gap."], "above_the_valence_band_eV": {"HSE06": 0.22, "DD-r²SCAN": 0.15, "r²SCAN": -0.13}, "growth_of_its_distance_from_the_valence_band_meV_per_GPa": {"HSE06": -88, "DD-r²SCAN": -85, "r²SCAN": -87}, "growth_of_its_distance_from_the_conduction_band_meV_per_GPa": {"HSE06": 68, "DD-r²SCAN": 67, "r²SCAN": 68}}, {"transition": "(+1/-1)", "above_the_valence_band_eV": {"HSE06": 1.17, "DD-r²SCAN": 1.16, "r²SCAN": 0.87}, "growth_of_its_distance_from_the_valence_band_meV_per_GPa": {"HSE06": -46, "DD-r²SCAN": -43, "r²SCAN": -43}, "growth_of_its_distance_from_the_conduction_band_meV_per_GPa": {"HSE06": 26, "DD-r²SCAN": 25, "r²SCAN": 24}}], "agreement_of_the_methods": "Each of the defect's volumes and slopes has 3 methods. Of the 21 that aren't close to zero, they differ on the sign of 1 (the uniaxial slope for the charge +1 on [0 1 -1]), and their range is a median 5% of the largest size. They agree on the order of the charges' volumes.", "series_in_HSE06": {"hydrostatic_pressure": {"volume_change_%": [-1.5, 0.0, 1.5], "pressure_GPa": [1.36, 0.0, -1.27], "band_gap_eV": [2.246, 2.271, 2.295], "charge_+3": {"change_in_formation_energy_meV": [179, 0, -182], "the_same_at_the_conduction_band_meV": [104, 0, -109], "mean_distance_from_an_empty_site_of_P_to_its_neighbours_Å": [2.881, 2.91, 2.94]}, "charge_+1": {"change_in_formation_energy_meV": [-59, 0, 41], "the_same_at_the_conduction_band_meV": [-84, 0, 65], "mean_distance_from_an_empty_site_of_P_to_its_neighbours_Å": [2.317, 2.36, 2.402]}, "charge_-1": {"change_in_formation_energy_meV": [-179, 0, 158], "mean_distance_from_an_empty_site_of_P_to_its_neighbours_Å": [2.01, 2.033, 2.058]}, "(+3/+1)_above_the_valence_band_eV": [0.099, 0.218, 0.329], "(+1/-1)_above_the_valence_band_eV": [1.112, 1.172, 1.231]}, "biaxial_strain_on_(0 0 1)_unless_another_is_named": {"strain_%": [-2.0, -1.0, 0.0, 1.0, 2.0], "stress_GPa": [-3.21, -1.55, 0.0, 1.46, 2.82], "volume_change_per_unit_strain": 1.14, "band_gap_eV": [2.046, 2.16, 2.271, 2.114, 1.959], "rise_of_the_valence_top_beyond_its_mean_slope_meV": [81, 38, 0, 71, 139], "what_spin–orbit_coupling_would_add_to_that_rise_meV": [0, 0, 0, -18, -24], "charge_+3": {"change_in_formation_energy_meV": [470, 242, 0, 64, 95], "the_same_at_the_conduction_band_meV": [-205, -91, 0, -407, -840], "mean_distance_from_an_empty_site_of_P_to_its_neighbours_Å": [2.866, 2.888, 2.91, 2.933, 2.956]}, "charge_+1": {"plane": ["(1 0 0)", "(1 0 0)", null, "(0 0 1)", "(0 0 1)"], "change_in_formation_energy_meV": [-112, -41, 0, 83, 139], "the_same_at_the_conduction_band_meV": [-337, -152, 0, -74, -173], "mean_distance_from_an_empty_site_of_P_to_its_neighbours_Å": [2.325, 2.344, 2.36, 2.398, 2.432]}, "charge_-1": {"plane": ["(1 0 0)", "(1 0 0)", null, "(0 0 1)", "(0 0 1)"], "change_in_formation_energy_meV": [-797, -379, 0, -46, -98], "mean_distance_from_an_empty_site_of_P_to_its_neighbours_Å": [2.012, 2.021, 2.033, 2.055, 2.077]}, "(+3/+1)_above_the_valence_band_eV": [-0.073, 0.077, 0.218, 0.228, 0.24], "notes": ["At -2%, (+3/+1) lies in the valence band, so the charge +3 isn't stable in the gap there, though the supercell holds it."], "(+1/-1)_above_the_valence_band_eV": [0.83, 1.003, 1.172, 1.108, 1.054]}, "uniaxial_stress_along_[1 1 0]_unless_another_is_named": {"strain_%": [-1.0, 0.0, 1.0], "stress_GPa": [-1.5, 0.0, 1.44], "volume_change_per_unit_strain": 0.56, "band_gap_eV": [2.175, 2.271, 2.183], "rise_of_the_valence_top_beyond_its_mean_slope_meV": [60, 0, 34], "what_spin–orbit_coupling_would_add_to_that_rise_meV": [-17, 0, -6], "charge_+3": {"change_in_formation_energy_meV": [242, 0, 29], "the_same_at_the_conduction_band_meV": [-46, 0, -235], "mean_distance_from_an_empty_site_of_P_to_its_neighbours_Å": [2.9, 2.91, 2.922]}, "charge_+1": {"direction": ["[0 1 1]", null, "[0 1 -1]"], "change_in_formation_energy_meV": [-22, 0, 20], "the_same_at_the_conduction_band_meV": [-118, 0, -68], "mean_distance_from_an_empty_site_of_P_to_its_neighbours_Å": [2.364, 2.36, 2.381]}, "charge_-1": {"direction": ["[0 1 1]", null, "[1 1 0]"], "change_in_formation_energy_meV": [-226, 0, -24], "mean_distance_from_an_empty_site_of_P_to_its_neighbours_Å": [2.028, 2.033, 2.044]}, "(+3/+1)_above_the_valence_band_eV": [0.086, 0.218, 0.214], "(+1/-1)_above_the_valence_band_eV": [1.071, 1.172, 1.15]}}, "run_times": ["r²SCAN relaxation and search for lower states of the perfect supercell, in the DFT code (256 atoms): 176 s on 32 vCPUs (AMD EPYC).", "r²SCAN relaxation, in the DFT code, 7 runs (255 atoms): 156 to 228 s each on 16 vCPUs (AMD EPYC).", "HSE06 relaxation and search for lower states of the perfect supercell, in the DFT code (256 atoms): 56 s on one H200.", "HSE06 relaxation and search for lower states, in the DFT code, 3 runs (255 atoms): 51 to 60 s each on one H200.", "HSE06 relaxations and searches for lower states under strain of the perfect supercell, in the DFT code, 5 runs (256 atoms): 94 to 171 s each on one H200.", "HSE06 relaxations and searches for lower states under strain of the perfect supercell, in the DFT code (256 atoms): 179 s on one H100.", "HSE06 relaxations and searches for lower states under strain, in the DFT code, 3 runs (255 atoms): 360 to 415 s each on one H200.", "DD-r²SCAN relaxation and search for lower states of the perfect supercell, in the DFT code (256 atoms): 72 s on one H100.", "DD-r²SCAN relaxation and search for lower states, in the DFT code, 3 runs (255 atoms): 77 to 88 s each on one H200.", "r²SCAN relaxation and search for lower states, in the DFT code, 3 runs (255 atoms): 173 to 550 s each on 32 vCPUs (AMD EPYC)."]}